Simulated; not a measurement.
{"material": "P4₂/nmc ZrO₂(101) on Pmc2₁ AlInN₂(010) [wurtzite (10-10)]", "family": "junctions of semiconductors and insulators", "design": {"substrate": "AlInN2", "film": "ZrO2 P4_2/nmc", "fit": 1}, "method": "One abrupt interface between two stoichiometric slabs in vacuum, at 0 K, with the film strained to the substrate. Indices are on the axes of each space group's standard setting. Each crystal was relaxed beforehand in r²SCAN+rVV10 in VASP. The learned potential PET-MAD ranked its faces and endings, and with D3 chose the arrangement, and but for magnetic metals and some other magnets set the film's thinning and inner displacements and each slab's far face, which DFT holds as they are. r²SCAN+rVV10 in our DFT code (PAW, 480 eV, dipole correction) relaxed up to 6 Å on each side of the interface, and the same atoms of each slab alone, for up to three pairs of endings. The values are those of the pair with the highest work of separation less the cost of its two cuts, which is the potential's less what the bare slabs gain in DFT. Band edges are those of the unstrained bulk crystals in HSE06, plus any spin–orbit shift from r²SCAN in VASP, lined up by the atoms' potentials in each slab's middle, and followed to the interface along any field there.", "check_against_measurements": {"summary": "The valence offsets were compared with published measurements on 103 pairs, whatever face was measured, and the conduction offsets on 40, many of them derived from measured gaps. They were 0.91 and 0.93 eV off (root mean square). Half of the valence offsets were within 0.38 eV, but 19 missed by over 1 eV, and the worst by 3.9 eV. Sorted afterwards, those with a face that is said to be made neutral by a partly filled plane, or with a warning of a field, did no better than predicting no change, and those with a gap of over 6 eV were about 1.2 eV off. The work and the dipole are unchecked. About a fifth of the library was added after this comparison: most of its magnets, ordered alloys and semimetals, every crystal of over 24 atoms, and those with Pr, Nd or a noble gas.", "properties": {"valence offset": {"bar": "missed, with a mean error in a change of 0.92 eV, against a bar of 0.35 and 1.76 for predicting no change", "least_change_taken_as_resolved": "0.95 eV"}, "conduction offset": {"bar": "missed, with a mean error in a change of 0.70 eV, against a bar of 0.35 and 1.42 for predicting no change", "least_change_taken_as_resolved": "0.95 eV"}}}, "warnings": ["Under this face, AlInN₂'s ordered cell has planes with unlike shares of In and Al, where a random alloy's are alike. So its bare levels and the values belong to this ordering and ending, and needn't be the alloy's.", "AlInN₂ is a small ordered cell, which stands for a crystal whose mixed atoms are usually disordered. Its gap and band edges may differ from a random one's by a few tenths of an eV.", "Nothing tests how far the two crystals would react in time, or whether this interface could be grown. Other faces, endings or oxygen contents can give very different values."], "substrate": {"formula": "AlInN2", "space_group": "Pmc2_1", "lattice_lengths_A": [3.288, 5.762, 5.368], "face": "(010)", "cells_in_the_ending": 1, "outer_planes_before_relaxing": "InN, AlN at 1.0 Å, AlN at 2.7 Å", "on_the_relaxed_bare_face": "each element's outermost atom lies at a depth of 0.0 Å for N, 0.1 Å for In and 0.8 Å for Al", "hse06_gap_eV": 2.51, "r2scan_rvv10_gap_without_spin_orbit_coupling_eV": 1.75, "spin_orbit_coupling_included": true, "bare_ionisation_energy_eV": 6.04, "bare_electron_affinity_eV": 3.53}, "film": {"formula": "ZrO2", "space_group": "P4_2/nmc", "lattice_lengths_A": [3.596, 3.596, 5.201], "face": "(101)", "cells_in_the_ending": 1, "outer_planes_before_relaxing": "O₂, Zr₂ at 0.9 Å, O₂ at 1.6 Å, O₂ at 3.1 Å", "on_the_relaxed_bare_face": "each element's outermost atom lies at a depth of 0.0 Å for O and 0.7 Å for Zr", "note": "The lattice lengths are the unstrained crystal's, and the bare levels the strained film's.", "hse06_gap_eV": 5.69, "r2scan_rvv10_gap_without_spin_orbit_coupling_eV": 4.58, "spin_orbit_coupling_included": true, "bare_ionisation_energy_eV": 8.31, "bare_electron_affinity_eV": 2.62}, "fit": "3 cells of ZrO₂(101) on 4 of AlInN₂(010), with [10-1] along [100], in 70.6 Å² and 254 atoms; the film is strained by +4.0% and −0.5% in the plane and −1.5% along its normal", "values": {"valence_offset_eV": -1.57, "conduction_offset_eV": 1.6, "work_of_separation_J_per_m2": 1.48, "shortest_distance_across_A": 2.13, "interface_dipole_eV": 0.69, "alignment": "straddling (type I), with the lower conduction edge in AlInN₂ and the higher valence edge in AlInN₂"}, "standard_errors": {}, "definitions": {"valence_offset_eV": "The film's valence edge less the substrate's.", "conduction_offset_eV": "The film's conduction edge less the substrate's.", "work_of_separation_J_per_m2": "The energy to part the interface into two relaxed slabs, with the film still strained.", "shortest_distance_across_A": "The shortest distance between an atom of the substrate and one of the film.", "interface_dipole_eV": "How far joining raises the film's levels against the substrate's, from where a common vacuum level puts them."}, "search": ["the learned potential PET-MAD, with D3's dispersion, relaxed 32 placings, and has a work of separation of 1.43 J/m² for this one", "AlInN₂ ends, before relaxing and in one cell of its face, in InN, AlN at 1.0 Å, AlN at 2.7 Å", "ZrO₂ ends, before relaxing and in one cell of its face, in O₂, Zr₂ at 0.9 Å, O₂ at 1.6 Å, O₂ at 3.1 Å", "AlInN₂'s indices are on its ordered cell's axes, and its (010) is the (10-10) face of its parent wurtzite"], "other_endings": [], "bonding": "shortest distance across 2.13 Å (O–In, the film's atom first); contacts within 1.17 times their covalent radii and 0.7 Å of both atoms' shortest: O–In 5.7 per nm² at 2.13–2.29 Å, Zr–N 5.7 per nm² at 2.30–2.56 Å", "structure": {"cell_A": [[6.576, 0.0, 0.0], [0.0, 10.736, 0.0], [0.0, 0.0, 56.0]], "symbols": "In N Al N N Al N In In N Al N N Al N In In N Al N N Al N In In N Al N N Al N In In N Al N N Al N In In N Al N N Al N In In N Al N N Al N In In N Al N N Al N In In N Al N N Al N In In N Al N N Al N In In N Al N N Al N In In N Al N N Al N In In N Al N N Al N In In N Al N N Al N In In N Al N N Al N In In N Al N N Al N In O O Zr Zr O O O O Zr Zr O O O O Zr Zr O O O O Zr Zr O O O O Zr Zr O O O O Zr Zr O O O O Zr Zr O O O O Zr Zr O O O O Zr Zr O O O O Zr Zr O O O O Zr Zr O O O O Zr Zr O O O O Zr Zr O O O O Zr Zr O O O O Zr Zr O O O O Zr Zr O O O O Zr Zr O O O O Zr Zr O O O O Zr Zr O O O O Zr Zr O O O O Zr Zr O O", "substrate_atoms": 128, "positions_from_the_learned_potential_A": [[6.57, 5.17, 7.29], [6.58, 3.13, 7.13], [1.64, 2.66, 7.92], [1.64, 0.78, 8.16], [1.64, 3.48, 9.68], [1.64, 5.35, 9.9], [6.58, 0.51, 10.71], [6.58, 2.69, 10.78], [0.0, 5.36, 12.81], [0.0, 3.18, 12.89], [1.64, 2.67, 13.75], [1.64, 0.8, 13.9], [1.64, 3.48, 15.45], [1.64, 5.36, 15.6], [0.0, 0.5, 16.46], [0.0, 2.68, 16.54], [0.0, 5.36, 18.57], [0.0, 3.18, 18.65], [1.64, 2.67, 19.51], [1.64, 0.8, 19.66], [1.64, 3.48, 21.21], [1.64, 5.36, 21.36], [0.0, 0.5, 22.22], [0.0, 2.68, 22.3], [0.01, 5.4, 24.36], [6.56, 3.2, 24.35], [1.63, 2.68, 25.15], [1.65, 0.82, 25.46], [1.55, 3.56, 26.76], [1.59, 5.37, 27.19], [6.57, 0.34, 28.05], [0.08, 2.44, 27.83], [6.57, 10.54, 7.29], [6.58, 8.5, 7.13], [1.64, 8.03, 7.92], [1.64, 6.15, 8.16], [1.64, 8.84, 9.68], [1.64, 10.71, 9.9], [6.58, 5.88, 10.71], [6.58, 8.06, 10.78], [0.0, 10.73, 12.81], [0.0, 8.55, 12.89], [1.64, 8.04, 13.75], [1.64, 6.16, 13.9], [1.64, 8.85, 15.45], [1.64, 10.73, 15.6], [0.0, 5.87, 16.46], [0.0, 8.05, 16.54], [0.0, 10.73, 18.57], [0.0, 8.55, 18.65], [1.64, 8.04, 19.51], [1.64, 6.16, 19.66], [1.64, 8.85, 21.21], [1.64, 10.73, 21.36], [0.0, 5.87, 22.22], [0.0, 8.05, 22.3], [0.0, 0.01, 24.36], [6.56, 8.56, 24.41], [1.66, 8.08, 25.21], [1.67, 6.21, 25.46], [1.73, 8.9, 26.9], [1.72, 0.01, 27.24], [0.04, 6.05, 28.07], [0.0, 8.17, 27.81], [3.29, 5.17, 7.29], [3.29, 3.13, 7.13], [4.93, 2.66, 7.92], [4.93, 0.78, 8.16], [4.93, 3.48, 9.68], [4.93, 5.35, 9.9], [3.29, 0.51, 10.71], [3.29, 2.69, 10.78], [3.29, 5.36, 12.81], [3.29, 3.18, 12.89], [4.93, 2.67, 13.75], [4.93, 0.8, 13.9], [4.93, 3.48, 15.45], [4.93, 5.36, 15.6], [3.29, 0.5, 16.46], [3.29, 2.68, 16.54], [3.29, 5.36, 18.57], [3.29, 3.18, 18.65], [4.93, 2.67, 19.51], [4.93, 0.8, 19.66], [4.93, 3.48, 21.21], [4.93, 5.36, 21.36], [3.29, 0.5, 22.22], [3.29, 2.68, 22.3], [3.3, 5.38, 24.36], [3.31, 3.2, 24.38], [4.96, 2.68, 25.22], [4.93, 0.81, 25.46], [5.04, 3.48, 26.94], [5.05, 5.34, 27.24], [3.31, 0.71, 28.11], [3.22, 2.81, 27.76], [3.29, 10.54, 7.29], [3.29, 8.5, 7.13], [4.93, 8.03, 7.92], [4.93, 6.15, 8.16], [4.93, 8.84, 9.68], [4.93, 10.71, 9.9], [3.29, 5.88, 10.71], [3.29, 8.06, 10.78], [3.29, 10.73, 12.81], [3.29, 8.55, 12.89], [4.93, 8.04, 13.75], [4.93, 6.16, 13.9], [4.93, 8.85, 15.45], [4.93, 10.73, 15.6], [3.29, 5.87, 16.46], [3.29, 8.05, 16.54], [3.29, 10.73, 18.57], [3.29, 8.55, 18.65], [4.93, 8.04, 19.51], [4.93, 6.16, 19.66], [4.93, 8.85, 21.21], [4.93, 10.73, 21.36], [3.29, 5.87, 22.22], [3.29, 8.05, 22.3], [3.29, 0.02, 24.34], [3.29, 8.57, 24.36], [4.9, 8.05, 25.23], [4.93, 6.17, 25.49], [4.79, 8.87, 26.93], [4.86, 0.02, 27.21], [3.34, 5.58, 28.13], [3.23, 7.74, 27.85], [1.32, 8.71, 48.87], [4.07, 6.92, 48.74], [0.21, 6.92, 47.91], [3.24, 8.71, 48.12], [5.77, 8.71, 47.46], [2.01, 6.92, 47.08], [3.57, 8.71, 46.03], [6.37, 6.92, 45.75], [2.33, 6.93, 45.05], [5.45, 8.71, 45.23], [1.42, 8.71, 44.56], [4.22, 6.92, 44.25], [5.79, 8.71, 43.14], [1.98, 6.93, 42.81], [4.48, 6.92, 42.19], [1.09, 8.71, 42.29], [3.58, 8.71, 41.68], [6.35, 6.93, 41.34], [1.34, 8.71, 40.22], [4.1, 6.93, 39.9], [0.03, 6.92, 39.28], [3.22, 8.71, 39.38], [5.71, 8.71, 38.76], [1.9, 6.93, 38.43], [3.47, 8.71, 37.31], [6.23, 6.93, 36.99], [2.15, 6.92, 36.36], [5.35, 8.71, 36.46], [1.26, 8.71, 35.85], [4.03, 6.93, 35.51], [5.62, 8.68, 34.38], [1.74, 6.93, 34.16], [4.39, 6.9, 33.47], [0.95, 8.78, 33.67], [3.39, 8.75, 33.02], [6.18, 6.57, 32.59], [1.14, 8.26, 31.75], [4.22, 7.09, 31.11], [6.57, 6.8, 30.53], [2.9, 8.77, 30.95], [6.02, 8.71, 29.78], [2.07, 7.38, 29.67], [1.32, 1.56, 48.87], [4.07, 10.5, 48.74], [0.21, 10.5, 47.91], [3.24, 1.55, 48.12], [5.77, 1.56, 47.46], [2.01, 10.5, 47.08], [3.57, 1.55, 46.03], [6.37, 10.5, 45.75], [2.33, 10.5, 45.05], [5.45, 1.56, 45.23], [1.42, 1.56, 44.56], [4.22, 10.5, 44.25], [5.79, 1.55, 43.14], [1.98, 10.51, 42.81], [4.48, 10.5, 42.19], [1.09, 1.56, 42.29], [3.58, 1.55, 41.68], [6.35, 10.51, 41.34], [1.34, 1.55, 40.22], [4.1, 10.51, 39.9], [0.03, 10.5, 39.28], [3.22, 1.56, 39.38], [5.71, 1.55, 38.76], [1.9, 10.51, 38.43], [3.47, 1.55, 37.31], [6.23, 10.51, 36.99], [2.15, 10.5, 36.36], [5.35, 1.56, 36.46], [1.26, 1.55, 35.85], [4.03, 10.51, 35.51], [5.6, 1.49, 34.39], [1.82, 10.55, 34.14], [4.46, 10.52, 33.44], [0.9, 1.54, 33.57], [3.5, 1.47, 32.8], [6.33, 10.48, 32.59], [1.16, 1.68, 31.55], [4.24, 10.42, 31.08], [6.37, 10.71, 30.37], [3.09, 1.42, 30.57], [5.42, 1.87, 30.1], [1.82, 10.4, 30.24], [1.32, 5.13, 48.87], [4.07, 3.34, 48.74], [0.21, 3.35, 47.91], [3.24, 5.13, 48.12], [5.77, 5.13, 47.46], [2.01, 3.34, 47.08], [3.57, 5.13, 46.03], [6.37, 3.35, 45.75], [2.33, 3.35, 45.05], [5.45, 5.13, 45.23], [1.42, 5.14, 44.56], [4.22, 3.34, 44.25], [5.79, 5.13, 43.14], [1.98, 3.35, 42.81], [4.48, 3.34, 42.19], [1.09, 5.14, 42.29], [3.58, 5.13, 41.68], [6.35, 3.35, 41.34], [1.34, 5.13, 40.22], [4.1, 3.35, 39.9], [0.03, 3.34, 39.28], [3.22, 5.14, 39.38], [5.71, 5.13, 38.76], [1.9, 3.35, 38.43], [3.47, 5.13, 37.31], [6.23, 3.35, 36.99], [2.15, 3.34, 36.36], [5.35, 5.14, 36.46], [1.26, 5.13, 35.85], [4.03, 3.35, 35.51], [5.6, 5.15, 34.45], [1.87, 3.33, 34.0], [4.15, 3.38, 33.38], [0.92, 5.19, 33.56], [3.38, 5.24, 32.93], [6.14, 3.41, 32.69], [1.31, 5.19, 31.24], [3.5, 3.4, 31.18], [0.11, 3.4, 30.75], [3.34, 5.34, 30.43], [5.42, 4.97, 30.28], [1.64, 2.9, 29.41]], "relaxed_positions_A": [[6.57, 5.17, 7.29], [6.58, 3.13, 7.13], [1.64, 2.66, 7.92], [1.64, 0.78, 8.16], [1.64, 3.48, 9.68], [1.64, 5.35, 9.9], [6.58, 0.51, 10.71], [6.58, 2.69, 10.78], [0.0, 5.36, 12.81], [0.0, 3.18, 12.89], [1.64, 2.67, 13.75], [1.64, 0.8, 13.9], [1.64, 3.48, 15.45], [1.64, 5.36, 15.6], [0.0, 0.5, 16.46], [0.0, 2.68, 16.54], [0.0, 5.36, 18.57], [0.0, 3.18, 18.65], [1.64, 2.67, 19.51], [1.64, 0.8, 19.66], [1.64, 3.48, 21.21], [1.64, 5.36, 21.36], [0.0, 0.5, 22.22], [0.0, 2.68, 22.3], [0.01, 5.4, 24.37], [6.56, 3.2, 24.35], [1.63, 2.68, 25.16], [1.65, 0.82, 25.47], [1.55, 3.56, 26.76], [1.58, 5.36, 27.2], [6.57, 0.32, 28.06], [0.08, 2.43, 27.83], [6.57, 10.54, 7.29], [6.58, 8.5, 7.13], [1.64, 8.03, 7.92], [1.64, 6.15, 8.16], [1.64, 8.84, 9.68], [1.64, 10.71, 9.9], [6.58, 5.88, 10.71], [6.58, 8.06, 10.78], [0.0, 10.73, 12.81], [0.0, 8.55, 12.89], [1.64, 8.04, 13.75], [1.64, 6.16, 13.9], [1.64, 8.85, 15.45], [1.64, 10.73, 15.6], [0.0, 5.87, 16.46], [0.0, 8.05, 16.54], [0.0, 10.73, 18.57], [0.0, 8.55, 18.65], [1.64, 8.04, 19.51], [1.64, 6.16, 19.66], [1.64, 8.85, 21.21], [1.64, 10.73, 21.36], [0.0, 5.87, 22.22], [0.0, 8.05, 22.3], [0.0, 0.01, 24.36], [6.56, 8.56, 24.41], [1.66, 8.08, 25.22], [1.67, 6.21, 25.47], [1.74, 8.9, 26.9], [1.72, 0.0, 27.25], [0.04, 6.04, 28.11], [0.01, 8.17, 27.81], [3.29, 5.17, 7.29], [3.29, 3.13, 7.13], [4.93, 2.66, 7.92], [4.93, 0.78, 8.16], [4.93, 3.48, 9.68], [4.93, 5.35, 9.9], [3.29, 0.51, 10.71], [3.29, 2.69, 10.78], [3.29, 5.36, 12.81], [3.29, 3.18, 12.89], [4.93, 2.67, 13.75], [4.93, 0.8, 13.9], [4.93, 3.48, 15.45], [4.93, 5.36, 15.6], [3.29, 0.5, 16.46], [3.29, 2.68, 16.54], [3.29, 5.36, 18.57], [3.29, 3.18, 18.65], [4.93, 2.67, 19.51], [4.93, 0.8, 19.66], [4.93, 3.48, 21.21], [4.93, 5.36, 21.36], [3.29, 0.5, 22.22], [3.29, 2.68, 22.3], [3.3, 5.38, 24.36], [3.31, 3.19, 24.39], [4.96, 2.68, 25.23], [4.93, 0.81, 25.47], [5.04, 3.48, 26.95], [5.05, 5.34, 27.26], [3.3, 0.71, 28.14], [3.22, 2.82, 27.77], [3.29, 10.54, 7.29], [3.29, 8.5, 7.13], [4.93, 8.03, 7.92], [4.93, 6.15, 8.16], [4.93, 8.84, 9.68], [4.93, 10.71, 9.9], [3.29, 5.88, 10.71], [3.29, 8.06, 10.78], [3.29, 10.73, 12.81], [3.29, 8.55, 12.89], [4.93, 8.04, 13.75], [4.93, 6.16, 13.9], [4.93, 8.85, 15.45], [4.93, 10.73, 15.6], [3.29, 5.87, 16.46], [3.29, 8.05, 16.54], [3.29, 10.73, 18.57], [3.29, 8.55, 18.65], [4.93, 8.04, 19.51], [4.93, 6.16, 19.66], [4.93, 8.85, 21.21], [4.93, 10.73, 21.36], [3.29, 5.87, 22.22], [3.29, 8.05, 22.3], [3.29, 0.02, 24.35], [3.29, 8.57, 24.37], [4.9, 8.05, 25.24], [4.94, 6.17, 25.5], [4.79, 8.87, 26.94], [4.85, 0.02, 27.22], [3.34, 5.57, 28.14], [3.24, 7.73, 27.85], [1.31, 8.71, 48.88], [4.06, 6.92, 48.75], [0.2, 6.92, 47.92], [3.23, 8.71, 48.13], [5.76, 8.71, 47.47], [2.0, 6.92, 47.09], [3.56, 8.71, 46.05], [6.37, 6.92, 45.76], [2.32, 6.93, 45.06], [5.45, 8.71, 45.24], [1.41, 8.71, 44.57], [4.21, 6.92, 44.26], [5.78, 8.71, 43.15], [1.97, 6.93, 42.83], [4.47, 6.92, 42.2], [1.08, 8.71, 42.3], [3.57, 8.71, 41.69], [6.34, 6.93, 41.35], [1.33, 8.71, 40.24], [4.1, 6.93, 39.91], [0.02, 6.92, 39.29], [3.21, 8.71, 39.39], [5.7, 8.71, 38.78], [1.89, 6.93, 38.44], [3.46, 8.71, 37.32], [6.22, 6.93, 37.0], [2.15, 6.92, 36.38], [5.34, 8.71, 36.48], [1.25, 8.71, 35.86], [4.02, 6.93, 35.53], [5.61, 8.68, 34.38], [1.75, 6.93, 34.17], [4.39, 6.89, 33.48], [0.96, 8.78, 33.67], [3.38, 8.76, 33.03], [6.18, 6.59, 32.6], [1.15, 8.26, 31.76], [4.21, 7.09, 31.13], [6.56, 6.81, 30.55], [2.91, 8.77, 30.96], [6.0, 8.7, 29.79], [2.09, 7.41, 29.65], [1.31, 1.55, 48.88], [4.06, 10.5, 48.75], [0.2, 10.5, 47.92], [3.23, 1.55, 48.13], [5.76, 1.56, 47.47], [2.0, 10.5, 47.09], [3.56, 1.55, 46.05], [6.37, 10.5, 45.76], [2.32, 10.5, 45.06], [5.45, 1.56, 45.24], [1.41, 1.56, 44.57], [4.21, 10.5, 44.26], [5.78, 1.55, 43.15], [1.97, 10.5, 42.83], [4.47, 10.5, 42.2], [1.08, 1.56, 42.3], [3.57, 1.55, 41.69], [6.34, 10.51, 41.35], [1.33, 1.55, 40.24], [4.1, 10.5, 39.91], [0.02, 10.5, 39.29], [3.21, 1.56, 39.39], [5.7, 1.55, 38.78], [1.89, 10.51, 38.44], [3.46, 1.55, 37.32], [6.22, 10.5, 37.0], [2.15, 10.5, 36.38], [5.34, 1.56, 36.48], [1.25, 1.55, 35.86], [4.02, 10.51, 35.53], [5.6, 1.48, 34.4], [1.82, 10.55, 34.15], [4.47, 10.52, 33.46], [0.9, 1.54, 33.58], [3.49, 1.47, 32.82], [6.33, 10.48, 32.59], [1.16, 1.69, 31.56], [4.25, 10.43, 31.08], [6.36, 10.71, 30.36], [3.08, 1.42, 30.59], [5.43, 1.88, 30.09], [1.81, 10.4, 30.27], [1.31, 5.13, 48.88], [4.06, 3.34, 48.75], [0.2, 3.35, 47.92], [3.23, 5.13, 48.13], [5.76, 5.13, 47.47], [2.0, 3.34, 47.09], [3.56, 5.13, 46.05], [6.37, 3.35, 45.76], [2.32, 3.35, 45.06], [5.45, 5.13, 45.24], [1.41, 5.14, 44.57], [4.21, 3.34, 44.26], [5.78, 5.13, 43.15], [1.97, 3.35, 42.83], [4.47, 3.34, 42.2], [1.08, 5.13, 42.3], [3.57, 5.13, 41.69], [6.34, 3.35, 41.35], [1.33, 5.13, 40.24], [4.1, 3.35, 39.91], [0.02, 3.34, 39.29], [3.21, 5.13, 39.39], [5.7, 5.13, 38.78], [1.89, 3.35, 38.44], [3.46, 5.13, 37.32], [6.22, 3.35, 37.0], [2.15, 3.34, 36.38], [5.34, 5.13, 36.48], [1.25, 5.13, 35.86], [4.02, 3.35, 35.53], [5.6, 5.16, 34.46], [1.88, 3.34, 34.01], [4.13, 3.38, 33.39], [0.92, 5.19, 33.58], [3.38, 5.23, 32.94], [6.14, 3.42, 32.71], [1.32, 5.19, 31.25], [3.5, 3.39, 31.17], [0.11, 3.41, 30.77], [3.35, 5.33, 30.44], [5.41, 4.97, 30.3], [1.62, 2.91, 29.41]], "largest_force_eV_per_A": 0.028}, "run_times": ["structure search with the learned potential PET-MAD and D3 (254 atoms): 511 s on 16 vCPUs (Intel Xeon).", "r²SCAN+rVV10 potentials and edges of a bulk crystal in our DFT code, 2 runs (6 to 8 atoms): 4 to 5 s each on 16 vCPUs (AMD EPYC).", "HSE06 band edges of a bulk crystal in our DFT code, 2 runs (6 to 8 atoms): 6 to 9 s each on 16 vCPUs (AMD EPYC).", "r²SCAN+rVV10 relaxation of a slab in our DFT code, 3 runs (126 to 254 atoms): 98 to 488 s each on 16 vCPUs (AMD EPYC).", "r²SCAN+rVV10 single point of a slab in our DFT code, 3 runs (126 to 254 atoms): 30 to 503 s each on 16 vCPUs (AMD EPYC, Intel Xeon)."]}